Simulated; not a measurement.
{"material": "I4₁md NbAs(001) on Ia-3 Ho₂O₃(100)", "family": "metals on semiconductors and insulators", "design": {"substrate": "Ho2O3", "film": "NbAs", "fit": 1}, "method": "One abrupt interface between two stoichiometric slabs in vacuum, at 0 K, with the film strained to the substrate. The bulk runs that line the slabs up are on that build too, but HSE06's edges are from an earlier one, and keep the places that they have there against the middle of r²SCAN+rVV10's gap. Indices are on the axes of each space group's standard setting. Each crystal was relaxed beforehand in r²SCAN+rVV10 in VASP. The learned potential PET-MAD ranked its faces and endings, and with D3 chose the arrangement, and but for magnetic metals and some other magnets set the film's thinning and inner displacements and each slab's far face, which DFT holds as they are. On earlier builds of our DFT code (PAW, 480 eV, dipole correction), r²SCAN+rVV10 first relaxed up to 6 Å on each side of the interface, and the same atoms of each slab alone, for up to three pairs of endings. The reported pair is the one that then had the highest work of separation less the cost of its two cuts, which is the potential's less what the bare slabs gain in DFT. The (001) of NbAs is cut with its metal outermost. Wherever its bare slab's outer plane isn't yet wholly of As, the method starts that slab again with its outer bilayer slid and turned over, so that each Nb lies over an atom of As in the next bilayer, and each As over one of Nb. The film is then joined to the substrate again. PET-MAD, with D3, tries 48 placings of the two relaxed slabs as rigid bodies, and r²SCAN+rVV10 relaxes the best. That cell ends 0.97 J/m² below the first, so it's reported, and its positions from the learned potential are that placing's. In the reported joined cell, NbAs's outer plane is wholly of As. The other bare slab is the search's own, and may not be its lowest. Band edges are those of the unstrained bulk crystals in HSE06, plus any spin–orbit shift, lined up by the atoms' potentials in each slab's middle, and followed to the interface along any field there. The spin–orbit shifts of Ho₂O₃ are from r²SCAN in VASP.", "check_against_measurements": {"summary": "The barriers were compared with published measurements on 249 pairs, whatever face was measured and with a pair's two barriers related by its measured gap, and were 0.45 eV off for electrons and 0.53 for holes (root mean square), with the largest misses on wide gaps. Their differences between two substrates under one metal beat predicting none, though for electrons only narrowly without the gaps of over 5 eV, but those between two metals on one substrate didn't: they were 0.44 eV off against 0.38, though 70% of those measured at 0.2 eV or more had the right sign. The works were compared with those of 62 pairs, mostly from liquid drops on ceramics or glass and then raised by 28% (the median by which the solid metals' calculated surface energies exceed their liquids' measured surface tensions), and were 0.76 J/m² too high on average, most of all on nitrides, SiC and diamond, and their differences were worse than predicting none (1.04 against 0.54 J/m²). The dipole is unchecked. Where two metals' barriers were calculated to differ by 0.65 eV or more, the measured difference was typically a third of that, so a ranking of metals is the calculation's, and may not hold in real contacts. The 25 electron barriers that were calculated at 0.6 eV or less, with 1.5 eV or more for holes, were 0.5 eV too low on average. About a fifth of the library was added after this comparison: most of its magnets, ordered alloys and semimetals, every crystal of over 24 atoms, and those with Pr, Nd or a noble gas. Eleven electron barriers with those metals, seven of them Cr's, were then 0.77 eV off, or 0.43 without Cr on BN, which was 2.2 eV too low. Three more were stopped unfinished.", "properties": {"electron barrier": {"bar": "missed, with an error in a change of substrate of 0.63 eV, against a bar of 0.40 and 1.31 for predicting no change", "least_change_taken_as_resolved": "0.65 eV"}, "hole barrier": {"bar": "missed, with an error in a change of substrate of 0.80 eV, against a bar of 0.40 and 1.71 for predicting no change", "least_change_taken_as_resolved": "0.8 eV"}}, "failed": {"a barrier's change between two metals on one substrate": "an error of 0.44 eV, against a bar of 0.40 and 0.38 for predicting no change", "work of separation": "an error in a change of 1.04 J/m², against a bar of 0.45 and 0.54 for predicting no change"}}, "known_limit": "Against measurements of liquid metals on crystals with a gap, this method's works of separation did worse than predicting no change. They are those of ideal, clean faces, and can be many times the measured ones, above all on diamond, SiC and nitrides.", "warnings": ["Only those faces of Ho₂O₃ that have small cells were tried, so it may have one of lower energy.", "Nothing tests how far the two crystals would react in time, or whether this interface could be grown. Other faces, endings or oxygen contents can give very different values."], "caution": "Some of these results are doubtful; see the notes after them.", "substrate": {"formula": "Ho2O3", "space_group": "Ia-3", "lattice_lengths_A": null, "face": "(100)", "cells_in_the_ending": 1, "outer_planes_before_relaxing": "O₂, Ho₂ at 1.3 Å, Ho₂ at 1.6 Å, O₆ at 2.4 Å (the cut goes through a plane of O₈, and leaves it partly filled, with O₂)", "on_the_relaxed_bare_face": "each element's outermost atom lies at a depth of 0.0 Å for O and 1.1 Å for Ho", "hse06_gap_eV": 5.53, "r2scan_rvv10_gap_without_spin_orbit_coupling_eV": 4.46, "spin_orbit_coupling_included": true, "bare_ionisation_energy_eV": 7.49, "bare_electron_affinity_eV": 1.95}, "film": {"formula": "NbAs", "space_group": "I4_1md", "lattice_lengths_A": [3.454, 3.454, 11.718], "face": "(001)", "cells_in_the_ending": 1, "outer_planes_before_relaxing": "Nb, As at 1.0 Å, Nb at 2.9 Å", "on_the_relaxed_bare_face": "each element's outermost atom lies at a depth of 0.0 Å for As and 1.0 Å for Nb", "note": "The lattice lengths are the unstrained crystal's, and the bare levels the strained film's.", "bare_work_function_eV": 4.49}, "fit": null, "values": {"electron_barrier_eV": 1.96, "hole_barrier_eV": 3.58, "work_of_separation_J_per_m2": 0.69, "shortest_distance_across_A": 1.81, "interface_dipole_eV": 0.58}, "standard_errors": {}, "definitions": {"electron_barrier_eV": "The substrate's conduction edge less the Fermi level.", "hole_barrier_eV": "The Fermi level less the substrate's valence edge.", "work_of_separation_J_per_m2": "The energy to part the interface into two relaxed slabs, with the film still strained.", "shortest_distance_across_A": "The shortest distance between an atom of the substrate and one of the film.", "interface_dipole_eV": "How far joining raises the film's levels against the substrate's, from where a common vacuum level puts them."}, "search": ["the learned potential PET-MAD, with D3's dispersion, relaxed 32 placings of 2 pairs of endings, and has a work of separation of 1.13 J/m² for the first joined cell, against its own bare slabs", "Ho₂O₃ ends, before relaxing and in one cell of its face, in O₂, Ho₂ at 1.3 Å, Ho₂ at 1.6 Å, O₆ at 2.4 Å (the cut goes through a plane of O₈, and leaves it partly filled, with O₂)", "NbAs ends, before relaxing and in one cell of its face, in Nb, As at 1.0 Å, Nb at 2.9 Å", "the potential has no spin, and was given Y in place of Ho"], "other_endings": ["ranked 0.34 J/m² behind, before the first pair was started again, was the pair with Ho₂O₃ ending in O, Ho₂ at 1.3 Å, Ho₂ at 1.6 Å, O₇ at 2.5 Å (the cut goes through a plane of O₈, and leaves it partly filled, with O)", "only the first pair of endings was started again, so the others' values aren't given"], "bonding": "shortest distance across 1.81 Å (As–O, the film's atom first); contacts within 1.17 times their covalent radii and 0.7 Å of both atoms' shortest: As–O 0.9 per nm² at 1.81 Å, Nb–O 0.9 per nm² at 2.05 Å, As–Ho 3.6 per nm² at 2.87–3.48 Å, Nb–Ho 0.9 per nm² at 3.69 Å", "structure": {"cell_A": [[10.5, 0.0, 0.0], [0.0, 10.5, 0.0], [0.0, 0.0, 48.0]], "symbols": "O O Ho Ho Ho Ho O O O O O O O O O O Ho Ho Ho Ho Ho Ho Ho Ho O O O O O O O O O O O O Ho Ho Ho Ho Ho Ho Ho Ho O O O O O O O O O O O O Ho Ho Ho Ho Ho Ho Ho Ho O O O O O O O O O O O O Ho Ho Ho Ho Ho Ho Ho Ho O O O O O O O O O O O O Ho Ho Ho Ho Ho Ho Ho Ho O O O O O O O O O O O O Ho Ho Ho Ho Ho Ho Ho Ho O O O O O O O O O O O O Ho Ho Ho Ho Ho Ho Ho Ho O O O O O O O O O O Ho Ho Ho Ho O O As Nb As Nb As Nb As Nb As Nb As Nb As Nb As Nb As Nb As Nb As Nb As Nb As Nb As Nb As Nb As Nb As Nb As Nb As Nb As Nb As Nb As Nb As Nb As Nb As Nb As Nb As Nb As Nb As Nb As Nb As Nb As Nb As Nb As Nb As Nb As Nb", "substrate_atoms": 160, "positions_from_the_learned_potential_A": [[8.85, 6.67, 6.82], [3.6, 9.08, 6.82], [4.66, 7.72, 7.99], [9.91, 8.03, 7.99], [2.77, 10.4, 8.26], [8.02, 5.36, 8.26], [1.24, 8.83, 9.0], [9.36, 3.8, 9.13], [6.49, 6.92, 9.01], [4.11, 1.45, 9.13], [3.59, 6.32, 9.19], [8.84, 9.43, 9.2], [6.58, 4.08, 9.53], [1.33, 1.18, 9.53], [9.35, 6.61, 9.58], [4.09, 9.14, 9.58], [7.81, 7.96, 10.56], [7.98, 2.77, 10.48], [2.74, 2.49, 10.48], [2.55, 7.79, 10.55], [5.15, 0.3, 10.62], [10.4, 4.95, 10.62], [0.03, 10.23, 10.49], [5.27, 5.52, 10.49], [9.38, 1.3, 11.62], [4.13, 3.96, 11.62], [6.36, 9.26, 11.65], [1.11, 6.5, 11.65], [3.66, 1.14, 11.95], [1.59, 9.36, 11.93], [6.84, 6.39, 11.93], [8.91, 4.12, 11.95], [3.96, 6.82, 12.06], [6.53, 1.61, 11.85], [9.21, 8.94, 12.06], [1.27, 3.64, 11.86], [2.63, 5.23, 12.85], [7.88, 0.02, 12.85], [10.2, 2.61, 13.19], [0.32, 7.91, 13.21], [5.57, 7.84, 13.21], [4.94, 2.64, 13.19], [7.87, 5.25, 13.57], [2.62, 0.0, 13.57], [6.51, 3.66, 14.37], [3.98, 8.91, 14.37], [1.26, 1.59, 14.37], [9.23, 6.84, 14.37], [6.84, 9.36, 14.5], [8.91, 1.14, 14.5], [3.66, 4.11, 14.5], [1.59, 6.39, 14.5], [1.14, 9.23, 14.82], [6.39, 6.51, 14.82], [4.11, 1.26, 14.82], [9.36, 3.98, 14.82], [2.62, 2.62, 15.86], [2.62, 7.87, 15.86], [7.87, 7.87, 15.86], [7.87, 2.62, 15.86], [0.0, 5.59, 15.86], [5.25, 10.16, 15.86], [5.25, 4.91, 15.86], [0.0, 0.34, 15.86], [4.11, 6.51, 16.89], [9.36, 9.23, 16.89], [1.14, 3.98, 16.89], [6.39, 1.26, 16.89], [8.91, 6.39, 17.22], [6.84, 4.11, 17.22], [1.59, 1.14, 17.22], [3.66, 9.36, 17.22], [9.23, 1.59, 17.34], [1.26, 6.84, 17.34], [3.98, 3.66, 17.34], [6.51, 8.91, 17.34], [7.87, 0.0, 18.14], [2.62, 5.25, 18.14], [4.91, 7.87, 18.48], [5.59, 2.62, 18.48], [0.34, 2.62, 18.48], [10.16, 7.87, 18.48], [2.62, 0.0, 18.82], [7.87, 5.25, 18.82], [1.26, 8.91, 19.62], [9.23, 3.66, 19.62], [6.51, 6.84, 19.62], [3.98, 1.59, 19.62], [1.59, 4.11, 19.75], [3.66, 6.39, 19.75], [8.91, 9.36, 19.75], [6.84, 1.14, 19.75], [6.39, 3.98, 20.07], [1.14, 1.26, 20.07], [9.36, 6.51, 20.07], [4.11, 9.23, 20.07], [7.87, 7.87, 21.11], [7.87, 2.62, 21.11], [2.62, 2.62, 21.11], [2.62, 7.87, 21.11], [5.25, 0.34, 21.11], [0.0, 4.91, 21.11], [0.0, 10.16, 21.11], [5.25, 5.59, 21.11], [9.36, 1.26, 22.14], [4.11, 3.98, 22.14], [6.39, 9.23, 22.14], [1.14, 6.51, 22.14], [3.66, 1.14, 22.47], [1.59, 9.36, 22.47], [6.84, 6.39, 22.47], [8.91, 4.11, 22.47], [3.98, 6.84, 22.59], [6.51, 1.59, 22.59], [9.23, 8.91, 22.59], [1.26, 3.66, 22.59], [2.65, 5.22, 23.37], [7.89, 0.03, 23.37], [10.18, 2.6, 23.73], [0.32, 7.89, 23.74], [5.57, 7.86, 23.74], [4.93, 2.65, 23.73], [7.88, 5.28, 24.09], [2.63, 10.47, 24.09], [6.54, 3.69, 24.84], [3.99, 8.89, 25.06], [1.29, 1.56, 24.84], [9.24, 6.86, 25.06], [6.85, 9.37, 24.97], [8.92, 1.15, 24.99], [3.67, 4.1, 24.99], [1.6, 6.38, 24.97], [1.14, 9.2, 25.31], [6.39, 6.55, 25.31], [4.15, 1.24, 25.27], [9.4, 4.01, 25.27], [2.7, 2.54, 26.34], [2.52, 7.72, 26.42], [7.77, 8.03, 26.42], [7.95, 2.71, 26.34], [0.11, 5.56, 26.28], [5.36, 10.19, 26.28], [5.24, 4.96, 26.4], [10.49, 0.29, 26.4], [3.93, 6.4, 27.32], [9.18, 9.35, 27.32], [1.17, 3.89, 27.28], [6.42, 1.36, 27.28], [6.91, 4.16, 27.68], [1.66, 1.09, 27.68], [9.26, 1.69, 27.87], [1.16, 6.68, 27.76], [4.01, 3.56, 27.87], [6.41, 9.06, 27.76], [7.74, 0.13, 28.59], [2.49, 5.12, 28.59], [5.84, 2.76, 28.87], [0.59, 2.49, 28.87], [1.63, 3.86, 30.01], [6.88, 1.39, 30.01], [10.48, 2.06, 41.18], [8.73, 3.81, 40.27], [10.48, 3.81, 38.28], [8.73, 2.07, 37.32], [8.73, 3.82, 35.4], [10.48, 2.07, 34.47], [10.48, 2.07, 31.7], [1.73, 7.32, 32.67], [3.48, 2.06, 41.18], [1.73, 3.81, 40.27], [3.48, 3.81, 38.28], [1.73, 2.07, 37.32], [1.73, 3.82, 35.4], [3.48, 2.07, 34.47], [6.98, 2.07, 31.7], [1.73, 0.32, 32.67], [6.98, 2.06, 41.18], [5.23, 3.81, 40.27], [6.98, 3.81, 38.28], [5.23, 2.07, 37.32], [5.23, 3.82, 35.4], [6.98, 2.07, 34.47], [3.48, 5.56, 31.7], [5.23, 3.82, 32.67], [10.48, 9.06, 41.18], [8.73, 0.31, 40.27], [10.48, 0.31, 38.28], [8.73, 9.07, 37.32], [8.73, 0.32, 35.4], [10.48, 9.07, 34.47], [10.48, 9.06, 31.7], [8.73, 0.32, 32.67], [3.48, 9.06, 41.18], [1.73, 0.31, 40.27], [3.48, 0.31, 38.28], [1.73, 9.07, 37.32], [1.73, 0.32, 35.4], [3.48, 9.07, 34.47], [3.48, 2.07, 31.7], [8.73, 3.81, 32.67], [6.98, 9.06, 41.18], [5.23, 0.31, 40.27], [6.98, 0.31, 38.28], [5.23, 9.07, 37.32], [5.23, 0.32, 35.4], [6.98, 9.07, 34.47], [3.48, 9.06, 31.7], [8.73, 7.31, 32.67], [10.48, 5.56, 41.18], [8.73, 7.31, 40.27], [10.48, 7.31, 38.28], [8.73, 5.57, 37.32], [8.73, 7.32, 35.4], [10.48, 5.57, 34.47], [10.48, 5.56, 31.7], [1.73, 3.82, 32.67], [3.48, 5.56, 41.18], [1.73, 7.31, 40.27], [3.48, 7.31, 38.28], [1.73, 5.57, 37.32], [1.73, 7.32, 35.4], [3.48, 5.57, 34.47], [6.98, 5.57, 31.7], [5.23, 0.32, 32.67], [6.98, 5.56, 41.18], [5.23, 7.31, 40.27], [6.98, 7.31, 38.28], [5.23, 5.57, 37.32], [5.23, 7.32, 35.4], [6.98, 5.57, 34.47], [6.98, 9.06, 31.7], [5.23, 7.31, 32.67]], "relaxed_positions_A": [[8.85, 6.67, 6.82], [3.6, 9.08, 6.82], [4.66, 7.72, 7.99], [9.91, 8.03, 7.99], [2.77, 10.4, 8.26], [8.02, 5.36, 8.26], [1.24, 8.83, 9.0], [9.36, 3.8, 9.13], [6.49, 6.92, 9.01], [4.11, 1.45, 9.13], [3.59, 6.32, 9.19], [8.84, 9.43, 9.2], [6.58, 4.08, 9.53], [1.33, 1.18, 9.53], [9.35, 6.61, 9.58], [4.09, 9.14, 9.58], [7.81, 7.96, 10.56], [7.98, 2.77, 10.48], [2.74, 2.49, 10.48], [2.55, 7.79, 10.55], [5.15, 0.3, 10.62], [10.4, 4.95, 10.62], [0.03, 10.23, 10.49], [5.27, 5.52, 10.49], [9.38, 1.3, 11.62], [4.13, 3.96, 11.62], [6.36, 9.26, 11.65], [1.11, 6.5, 11.65], [3.66, 1.14, 11.95], [1.59, 9.36, 11.93], [6.84, 6.39, 11.93], [8.91, 4.12, 11.95], [3.96, 6.82, 12.06], [6.53, 1.61, 11.85], [9.21, 8.94, 12.06], [1.27, 3.64, 11.86], [2.63, 5.23, 12.85], [7.88, 0.02, 12.85], [10.2, 2.61, 13.19], [0.32, 7.91, 13.21], [5.57, 7.84, 13.21], [4.94, 2.64, 13.19], [7.87, 5.25, 13.57], [2.62, 0.0, 13.57], [6.51, 3.66, 14.37], [3.98, 8.91, 14.37], [1.26, 1.59, 14.37], [9.23, 6.84, 14.37], [6.84, 9.36, 14.5], [8.91, 1.14, 14.5], [3.66, 4.11, 14.5], [1.59, 6.39, 14.5], [1.14, 9.23, 14.82], [6.39, 6.51, 14.82], [4.11, 1.26, 14.82], [9.36, 3.98, 14.82], [2.62, 2.62, 15.86], [2.62, 7.87, 15.86], [7.87, 7.87, 15.86], [7.87, 2.62, 15.86], [0.0, 5.59, 15.86], [5.25, 10.16, 15.86], [5.25, 4.91, 15.86], [0.0, 0.34, 15.86], [4.11, 6.51, 16.89], [9.36, 9.23, 16.89], [1.14, 3.98, 16.89], [6.39, 1.26, 16.89], [8.91, 6.39, 17.22], [6.84, 4.11, 17.22], [1.59, 1.14, 17.22], [3.66, 9.36, 17.22], [9.23, 1.59, 17.34], [1.26, 6.84, 17.34], [3.98, 3.66, 17.34], [6.51, 8.91, 17.34], [7.87, 0.0, 18.14], [2.62, 5.25, 18.14], [4.91, 7.87, 18.48], [5.59, 2.62, 18.48], [0.34, 2.62, 18.48], [10.16, 7.87, 18.48], [2.62, 0.0, 18.82], [7.87, 5.25, 18.82], [1.26, 8.91, 19.62], [9.23, 3.66, 19.62], [6.51, 6.84, 19.62], [3.98, 1.59, 19.62], [1.59, 4.11, 19.75], [3.66, 6.39, 19.75], [8.91, 9.36, 19.75], [6.84, 1.14, 19.75], [6.39, 3.98, 20.07], [1.14, 1.26, 20.07], [9.36, 6.51, 20.07], [4.11, 9.23, 20.07], [7.87, 7.87, 21.11], [7.87, 2.62, 21.11], [2.62, 2.62, 21.11], [2.62, 7.87, 21.11], [5.25, 0.34, 21.11], [0.0, 4.91, 21.11], [0.0, 10.16, 21.11], [5.25, 5.59, 21.11], [9.36, 1.26, 22.14], [4.11, 3.98, 22.14], [6.39, 9.23, 22.14], [1.14, 6.51, 22.14], [3.66, 1.14, 22.47], [1.59, 9.36, 22.47], [6.84, 6.39, 22.47], [8.91, 4.11, 22.47], [3.98, 6.84, 22.59], [6.51, 1.59, 22.59], [9.23, 8.91, 22.59], [1.26, 3.66, 22.59], [2.64, 5.22, 23.39], [7.89, 0.03, 23.4], [10.17, 2.61, 23.76], [0.31, 7.87, 23.76], [5.55, 7.88, 23.76], [4.94, 2.65, 23.75], [7.88, 5.26, 24.12], [2.64, 10.48, 24.11], [6.55, 3.67, 24.88], [3.99, 8.9, 25.11], [1.3, 1.58, 24.87], [9.24, 6.84, 25.1], [6.85, 9.39, 25.02], [8.9, 1.15, 25.02], [3.66, 4.11, 25.01], [1.6, 6.37, 25.03], [1.13, 9.2, 25.32], [6.37, 6.55, 25.32], [4.17, 1.26, 25.31], [9.41, 3.99, 25.33], [2.7, 2.57, 26.39], [2.5, 7.76, 26.49], [7.76, 7.99, 26.45], [7.94, 2.69, 26.44], [0.12, 5.54, 26.38], [5.36, 10.22, 26.38], [5.22, 4.99, 26.42], [10.5, 0.28, 26.41], [3.92, 6.42, 27.38], [9.18, 9.33, 27.35], [1.18, 3.9, 27.44], [6.41, 1.35, 27.47], [6.89, 4.22, 27.71], [1.71, 1.03, 27.68], [9.33, 1.64, 27.9], [1.16, 6.71, 27.86], [4.01, 3.61, 27.91], [6.43, 9.04, 27.83], [7.85, -0.02, 28.69], [2.55, 5.23, 28.73], [5.79, 2.95, 28.98], [0.64, 2.35, 28.95], [1.74, 3.77, 30.2], [7.24, 1.64, 30.02], [10.52, 2.04, 41.06], [8.77, 3.8, 40.15], [10.52, 3.8, 38.16], [8.76, 2.05, 37.21], [8.79, 3.81, 35.3], [10.53, 2.06, 34.37], [10.39, 1.91, 31.69], [1.77, 7.26, 32.54], [3.52, 2.04, 41.06], [1.77, 3.8, 40.15], [3.52, 3.8, 38.16], [1.77, 2.05, 37.21], [1.77, 3.8, 35.25], [3.49, 2.07, 34.3], [7.03, 2.02, 31.78], [1.8, 0.26, 32.56], [7.02, 2.04, 41.06], [5.27, 3.8, 40.15], [7.02, 3.8, 38.16], [5.27, 2.05, 37.21], [5.24, 3.81, 35.27], [7.03, 2.05, 34.51], [3.64, 5.62, 31.53], [5.26, 3.76, 32.55], [10.52, 9.04, 41.06], [8.77, 0.3, 40.15], [10.52, 0.3, 38.16], [8.76, 9.05, 37.21], [8.8, 0.29, 35.31], [10.51, 9.05, 34.34], [10.51, 9.03, 31.52], [8.74, 0.18, 32.64], [3.52, 9.04, 41.06], [1.77, 0.3, 40.15], [3.52, 0.3, 38.16], [1.77, 9.05, 37.21], [1.77, 0.3, 35.28], [3.51, 9.05, 34.34], [3.62, 1.93, 31.5], [8.76, 3.81, 32.59], [7.02, 9.04, 41.06], [5.27, 0.3, 40.15], [7.02, 0.3, 38.16], [5.27, 9.05, 37.21], [5.23, 0.3, 35.3], [7.01, 9.06, 34.35], [3.52, 9.01, 31.55], [8.73, 7.29, 32.57], [10.52, 5.54, 41.06], [8.77, 7.3, 40.15], [10.52, 7.3, 38.16], [8.76, 5.55, 37.21], [8.78, 7.29, 35.28], [10.53, 5.54, 34.34], [10.44, 5.61, 31.57], [1.77, 3.77, 32.24], [3.52, 5.54, 41.06], [1.77, 7.3, 40.15], [3.52, 7.3, 38.16], [1.77, 5.55, 37.21], [1.77, 7.29, 35.27], [3.49, 5.55, 34.31], [7.0, 5.52, 31.5], [5.29, 0.21, 32.6], [7.02, 5.54, 41.06], [5.27, 7.3, 40.15], [7.02, 7.3, 38.16], [5.27, 5.55, 37.21], [5.25, 7.28, 35.27], [7.03, 5.53, 34.34], [7.02, 9.03, 31.48], [5.32, 7.31, 32.56]], "largest_force_eV_per_A": 0.071}, "notes_on_the_results": {"warnings": ["Ho₂O₃'s bare levels, and so the dipole, are those of its partly filled plane, and may be far from a real surface's. So may the line-up, where the crystals hardly bond.", "The joined cell has rearranged, moving an atom of Nb in NbAs by 2.1 Å, and another search could end elsewhere.", "Alone, the slab of NbAs has rearranged, moving an atom of Nb by 2.1 Å, much as in the joined cell. Its bare levels are that slab's, and the work is measured against it.", "The 4f electrons of Ho are held in the core, as for a trivalent atom. The earlier builds, which ran the first relaxations and any first HSE06 run, had pslibrary's PAW files with an added f projector that was set by agreement with VASP.", "The new slab is one more start, and not a search of the face's reconstructions, and the second joined cell is one more placing. A lower joined cell would have a higher work, and could have another line-up and dipole. The comparison with measurements had each search's own bare slabs and joined cell, so it doesn't test a work that is found this way.", "The pairs of endings were ranked before this one was started again, and another could come first if it were too. The standard errors don't allow for that, or for a tie between endings."], "why_null": "Values of lattice_lengths_A and fit that aren't known to be sound are left out."}, "run_times": ["structure search with the learned potential PET-MAD and D3 (232 atoms): 510 s on 16 vCPUs (AMD EPYC).", "r²SCAN+rVV10 potentials and edges of a bulk crystal in our DFT code (40 atoms): 13 s on 16 vCPUs (Intel Xeon).", "HSE06 band edges of a bulk crystal in our DFT code (40 atoms): 229 s on 60 vCPUs (Intel Xeon).", "r²SCAN+rVV10 relaxation of a slab in our DFT code, 6 runs (72 to 232 atoms): 321 to 4,118 s each on 16 vCPUs (Intel Xeon).", "r²SCAN+rVV10 single point of a slab in our DFT code, 2 runs (232 atoms): 830 to 963 s each on 60 vCPUs (AMD EPYC, Intel Xeon).", "r²SCAN+rVV10 single point of a slab in our DFT code, 3 runs (72 to 160 atoms): 129 to 463 s each on 16 vCPUs (AMD EPYC, Intel Xeon).", "r²SCAN+rVV10 single point of a slab in our DFT code, 2 runs (232 atoms): 506 to 554 s each on 60 vCPUs (AMD EPYC).", "r²SCAN+rVV10 single point of a slab in our DFT code (160 atoms): 138 s on 32 vCPUs (AMD EPYC).", "r²SCAN+rVV10 single point of a slab in our DFT code, 2 runs (72 atoms): 86 to 92 s each on 16 vCPUs (AMD EPYC).", "potentials and band edges of a bulk crystal in our DFT code, in r²SCAN+rVV10 (40 atoms): 26 s on 16 vCPUs (Intel Xeon).", "r²SCAN+rVV10 relaxation of a slab in our DFT code (72 atoms): 94 s on 16 vCPUs (AMD EPYC).", "search of a film's placings with the learned potential PET-MAD and D3 (232 atoms): 104 s on 16 vCPUs (Intel Xeon).", "r²SCAN+rVV10 relaxation of a slab in our DFT code (232 atoms): 577 s on 32 vCPUs (AMD EPYC).", "HSE06 band edges of Ho₂O₃, at listed points and over the zone, in our DFT code (40 atoms): 29 s on 16 vCPUs (AMD EPYC)."]}